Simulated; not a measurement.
{"subject": "Diffusion of Au along the Σ5 (310)[001] symmetric tilt boundary of Cu (fcc)", "series": ["Solutes and the host's own atoms diffusing along the Σ5 (310)[001] symmetric tilt boundary of Cu (fcc), in which the moving element changes", "Diffusion of Au along grain boundaries of Cu (fcc), in which the boundary changes", "Diffusion of Au along the Σ5 (310)[001] symmetric tilt boundary of metals, in which the host changes"], "method": "Plane-wave PAW r²SCAN, at a cutoff of 450 eV, with no spin–orbit coupling, zero-point energy, tunnelling or entropy. The periodic cell has 160 sites and one defect, 9.1 Å from its images. Its size is fixed, as are the atoms at its second boundary, 11.6 Å away. The perfect crystal's cell has 108 sites, and meshes that are about as dense. A learned potential proposed the defect's forms and the hops between them, some of several atoms at once, within about 4.5 Å of the boundary. An optimiser of ours then relaxed on r²SCAN's forces the forms that might be lowest, and the forms and saddles of the lowest routes, aiming at 0.03 eV/Å, on 4 k-points and with a Gaussian smearing of 0.25 eV. Those runs had no spin. It passed by those of the host's hops that the potential, corrected by the case's DFT results, put about 0.3 eV or more under their route's top. Each relaxed hop was traced from end to end, in steps that move no atom by more than about 1 Å, so a short one may have no points but its ends and its top. No frequencies were calculated. Each energy is a single point on 32 k-points, with a search for lower electronic states, extrapolated from a smearing of 0.15 eV. There the program solves a few k-points and interpolates to the rest, and the search's trials take a coarser mesh. The other methods are such single points on r²SCAN's deciding structures, on 32 k-points, scaled to their own volume of Cu: PBEsol (360 eV, lengths × 0.9964) and RPBE (360 eV, lengths × 1.0269). Lengths, charges and moments are r²SCAN's. A route is a chain of hops that carries Au on without end, at least partly along the named direction, and its migration barrier is its highest point over that defect's lowest form. A guest and its vacancy or extra atom travel together, within about half the cell's width, so routes on which they part are left out. Each activation energy counts from the lowest state in its own cell, so where the boundary binds the mover it can have a higher one than the crystal and still carry more. An activation energy adds the cost of forming that defect from the lowest state of Au in the same cell, with the host's atoms taken from or given to the perfect crystal.", "known_errors": "In random cases without a gap, a second search, twice as hard and on another potential, changed the easiest direction's value by 0.03 eV on average (2% of the mean value), and by over 0.1 eV in 4 of 32, and the other direction's by 0.02 eV on average (1% of the mean value), and by over 0.1 eV in 3 of 32. In tests, mostly of metals' grain boundaries, a new search in a cell of about twice the area changed the easiest direction's value by 0.15 eV on average (8% of the mean value), and by over 0.1 eV in 7 of 12, and the other direction's by 0.13 eV on average (6% of the mean value), and by over 0.1 eV in 3 of 11. One ordered boundary or interface at 0 K isn't a real one, which is more disordered and has many routes.", "lab_check": "This sort missed its lab check, of activation energies in metals. Differences between guests in one metal were off by 0.41 eV, or 148% of their measured size. Differences between metals' self-diffusion were off by 0.50 eV, or 54% of their measured size. Most guests' measurements are of the triple product, which includes segregation, and were compared with the route's top over the guest in the perfect crystal. The median of three of our higher-energy boundaries stood for a polycrystal. Each was taken in its easiest direction, though a real polycrystal needs the harder ones too.", "clean_boundary": {"method": "r²SCAN", "crystal": "fcc", "sigma": 5, "disorientation_deg": 36.87, "energy_J_m2": 0.972, "excess_volume_A": 0.33, "work_of_separation_J_m2": 2.82, "roomiest_hole_radius_A": 2.03, "roomiest_hole_radius_in_the_bulk_A": 1.79, "repeat_in_coincidence_cells": 1, "found_by": "A search of 1,189 trials on interatomic potentials, ranked by the learned PET-MAD, varied the grains' slide, the boundary's number of atoms and its repeat, at the crystal's composition. r²SCAN relaxed the lowest candidates, and this is the lowest of those that ended soundly, or the simplest that ties with it."}, "in_the_perfect_crystal": [{"defect": "Au on a site", "searched": {"PET-MAD": {"starts": 5, "forms": 1}, "r²SCAN": {"forms": 1}}, "forms": [{"form": "A", "Au": {"neighbours_A": {"Cu": [2.59, 2.59, 2.6, 2.6, 2.6, 2.6, 2.6, 2.6, 2.6, 2.6, 2.6, 2.6]}, "next_atom_beyond_those_A": 3.58, "Voronoi_volume_A3": 12.4, "from_the_nearest_Cu_site_A": 0.0, "Bader_charge_e": -0.59}, "over_the_lowest_form_eV": {"r²SCAN": 0.0}}], "lowest_form_over_the_lowest_state_of_Au_here_eV": {"r²SCAN": 0.0, "PBEsol": 0.0, "RPBE": 0.0}}, {"defect": "Au in place of Cu, with one Cu vacancy", "searched": {"PET-MAD": {"starts": 20, "forms": 8, "paths": 19}, "r²SCAN": {"forms": 2, "paths": 2, "further_tops_looked_at": 3}}, "forms": [{"form": "A", "Au": {"neighbours_A": {"Cu": [2.55, 2.55, 2.55, 2.55, 2.59, 2.59, 2.63, 2.63, 2.63, 2.63, 2.67]}, "next_atom_beyond_those_A": 3.47, "Voronoi_volume_A3": 13.5, "from_the_nearest_Cu_site_A": 0.12, "Bader_charge_e": -0.55}, "emptiest_Cu_site_before_it_was_emptied": {"neighbours_A": {"Cu": [2.53, 2.53, 2.53, 2.53, 2.53, 2.53, 2.53, 2.53, 2.53, 2.53, 2.53, 2.53]}, "next_atom_beyond_those_A": 3.58, "Voronoi_volume_A3": 11.4}, "nearest_atom_to_that_site_now_A": 2.41, "Au_to_that_A": 2.41, "over_the_lowest_form_eV": {"r²SCAN": 0.0}}, {"form": "B", "Au": {"neighbours_A": {"Cu": [2.58, 2.59, 2.59, 2.59, 2.59, 2.59, 2.59, 2.59, 2.6, 2.6, 2.6, 2.6]}, "next_atom_beyond_those_A": 3.58, "Voronoi_volume_A3": 12.3, "from_the_nearest_Cu_site_A": 0.02, "Bader_charge_e": -0.6}, "emptiest_Cu_site_before_it_was_emptied": {"neighbours_A": {"Cu": [2.53, 2.53, 2.53, 2.53, 2.53, 2.53, 2.53, 2.53, 2.53, 2.53, 2.53, 2.53]}, "next_atom_beyond_those_A": 3.58, "Voronoi_volume_A3": 11.4}, "nearest_atom_to_that_site_now_A": 2.49, "Au_to_that_A": 3.56, "over_the_lowest_form_eV": {"r²SCAN": 0.16}}], "lowest_form_over_the_lowest_state_of_Au_here_eV": {"r²SCAN": 0.99, "PBEsol": 1.1, "RPBE": 0.87}, "main_hops": [{"hop": 1, "between_forms": ["A", "B"], "atoms_that_move_A": [["Cu", 2.47]], "Cu_at_the_top": {"neighbours_A": {"Cu": [2.33, 2.33, 2.37, 2.37, 2.65, 2.69, 2.83], "Au": [2.7]}, "next_atom_beyond_those_A": 3.25, "Voronoi_volume_A3": 14.5, "Bader_charge_e": 0.12}, "top_over_its_two_ends_eV": {"r²SCAN": [0.81, 0.65]}, "top_over_the_lowest_form_eV": {"r²SCAN": 0.81}}, {"hop": 2, "between_forms": ["A", "A"], "atoms_that_move_A": [["Au", 2.3]], "Au_at_the_top": {"neighbours_A": {"Cu": [2.44, 2.44, 2.45, 2.45, 2.75, 2.75, 2.76, 2.76]}, "next_atom_beyond_those_A": 3.31, "Voronoi_volume_A3": 15.3, "Bader_charge_e": -0.45}, "top_over_its_two_ends_eV": {"r²SCAN": [0.81, 0.81]}, "top_over_the_lowest_form_eV": {"r²SCAN": 0.81}}], "lowest_route_in_any_direction": {"hops_in_a_repeat": 7, "repeat_A": 2.53, "highest_hop": 2, "migration_barrier_eV": {"r²SCAN": 0.81, "PBEsol": 0.83, "RPBE": 0.7}}}, {"defect": "Au as an interstitial, or on a site beside an interstitial Cu atom", "not_calculated": "The learned potential put this defect's forms, and any routes that it found, over 1 eV above another's."}], "at_the_boundary": [{"defect": "Au on a site", "searched": {"PET-MAD": {"starts": 25, "forms": 9}, "r²SCAN": {"forms": 1}}, "forms": [{"form": "A", "Au": {"height_A": 0.0, "neighbours_A": {"Cu": [2.65, 2.65, 2.68, 2.68, 2.68, 2.68, 2.85, 2.85, 2.85, 2.85, 2.87, 2.87, 2.89, 2.89]}, "next_atom_beyond_those_A": 3.58, "Voronoi_volume_A3": 14.7, "from_the_nearest_Cu_site_A": 0.04, "Bader_charge_e": -0.44}, "over_the_lowest_form_eV": {"r²SCAN": 0.0}}], "lowest_form_over_the_lowest_state_of_Au_here_eV": {"r²SCAN": 0.0, "PBEsol": 0.0, "RPBE": 0.0}}, {"defect": "Au in place of Cu, with one Cu vacancy", "searched": {"PET-MAD": {"starts": 202, "forms": 179, "paths": 381}, "r²SCAN": {"forms": 26, "paths": 21, "further_tops_looked_at": 18}}, "forms": [{"form": "A", "Au": {"height_A": 0.28, "neighbours_A": {"Cu": [2.61, 2.61, 2.64, 2.73, 2.73, 2.79, 2.92, 2.92, 2.94, 2.95, 3.16, 3.16]}, "next_atom_beyond_those_A": 3.45, "Voronoi_volume_A3": 16.3, "from_the_nearest_Cu_site_A": 0.87, "Bader_charge_e": -0.44}, "emptiest_Cu_site_before_it_was_emptied": {"height_A": 1.15, "neighbours_A": {"Cu": [2.29, 2.42, 2.44, 2.44, 2.44, 2.51, 2.52, 2.52, 2.65, 2.65]}, "next_atom_beyond_those_A": 3.43, "Voronoi_volume_A3": 11.9}, "nearest_atom_to_that_site_now_A": 1.43, "Au_to_that_A": 1.43, "over_the_lowest_form_eV": {"r²SCAN": 0.0}}, {"form": "B", "Au": {"height_A": 0.05, "neighbours_A": {"Cu": [2.61, 2.65, 2.65, 2.66, 2.69, 2.75, 2.79, 2.83, 2.84, 2.85, 2.86, 2.89, 2.89]}, "next_atom_beyond_those_A": 3.57, "Voronoi_volume_A3": 15.0, "from_the_nearest_Cu_site_A": 0.07, "Bader_charge_e": -0.46}, "emptiest_Cu_site_before_it_was_emptied": {"height_A": 1.15, "neighbours_A": {"Cu": [2.29, 2.42, 2.44, 2.44, 2.44, 2.51, 2.52, 2.52, 2.65, 2.65]}, "next_atom_beyond_those_A": 3.43, "Voronoi_volume_A3": 11.9}, "nearest_atom_to_that_site_now_A": 1.99, "Au_to_that_A": 2.59, "over_the_lowest_form_eV": {"r²SCAN": 0.0}}, {"form": "C", "Au": {"height_A": 0.0, "neighbours_A": {"Cu": [2.65, 2.67, 2.67, 2.73, 2.73, 2.75, 2.76, 2.76, 2.77, 2.86, 2.86, 2.89, 2.9]}, "next_atom_beyond_those_A": 3.48, "Voronoi_volume_A3": 15.2, "from_the_nearest_Cu_site_A": 0.07, "Bader_charge_e": -0.46}, "emptiest_Cu_site_before_it_was_emptied": {"height_A": 0.0, "neighbours_A": {"Cu": [2.41, 2.41, 2.43, 2.43, 2.43, 2.43, 2.51, 2.51, 2.56, 2.56]}, "next_atom_beyond_those_A": 3.46, "Voronoi_volume_A3": 11.4}, "nearest_atom_to_that_site_now_A": 2.28, "Au_to_that_A": 2.5, "over_the_lowest_form_eV": {"r²SCAN": 0.09}}, {"form": "D", "Au": {"height_A": 1.18, "neighbours_A": {"Cu": [2.53, 2.54, 2.55, 2.67, 2.68, 2.72, 2.75, 2.78, 2.78, 2.84, 2.94, 3.11]}, "next_atom_beyond_those_A": 3.24, "Voronoi_volume_A3": 14.9, "from_the_nearest_Cu_site_A": 0.46, "Bader_charge_e": -0.48}, "emptiest_Cu_site_before_it_was_emptied": {"height_A": 0.0, "neighbours_A": {"Cu": [2.41, 2.41, 2.43, 2.43, 2.43, 2.43, 2.51, 2.51, 2.56, 2.56]}, "next_atom_beyond_those_A": 3.46, "Voronoi_volume_A3": 11.4}, "nearest_atom_to_that_site_now_A": 2.02, "Au_to_that_A": 2.02, "over_the_lowest_form_eV": {"r²SCAN": 0.4}}, {"form": "E", "Au": {"height_A": 1.43, "neighbours_A": {"Cu": [2.49, 2.49, 2.6, 2.6, 2.61, 2.61, 2.62, 2.64, 2.67, 2.68, 2.86, 2.94]}, "next_atom_beyond_those_A": 3.53, "Voronoi_volume_A3": 13.3, "from_the_nearest_Cu_site_A": 0.14, "Bader_charge_e": -0.55}, "emptiest_Cu_site_before_it_was_emptied": {"height_A": 1.15, "neighbours_A": {"Cu": [2.29, 2.42, 2.44, 2.44, 2.44, 2.51, 2.52, 2.52, 2.65, 2.65]}, "next_atom_beyond_those_A": 3.43, "Voronoi_volume_A3": 11.9}, "nearest_atom_to_that_site_now_A": 1.89, "Au_to_that_A": 3.54, "over_the_lowest_form_eV": {"r²SCAN": 0.51}}, {"form": "F", "Au": {"height_A": 0.19, "neighbours_A": {"Cu": [2.47, 2.5, 2.55, 2.6, 2.62, 2.62, 2.65, 2.72, 2.88, 2.89, 3.23]}, "next_atom_beyond_those_A": 3.67, "Voronoi_volume_A3": 15.0, "from_the_nearest_Cu_site_A": 0.44, "Bader_charge_e": -0.54}, "emptiest_Cu_site_before_it_was_emptied": {"height_A": 1.56, "neighbours_A": {"Cu": [2.43, 2.43, 2.52, 2.52, 2.53, 2.53, 2.53, 2.55, 2.55, 2.56, 2.82, 3.13]}, "next_atom_beyond_those_A": 3.55, "Voronoi_volume_A3": 12.2}, "nearest_atom_to_that_site_now_A": 2.01, "Au_to_that_A": 2.01, "over_the_lowest_form_eV": {"r²SCAN": 0.62}}, {"form": "G", "Au": {"height_A": 2.01, "neighbours_A": {"Cu": [2.48, 2.5, 2.57, 2.59, 2.6, 2.64, 2.66, 2.69, 2.73, 2.81, 2.88]}, "next_atom_beyond_those_A": 3.46, "Voronoi_volume_A3": 14.0, "from_the_nearest_Cu_site_A": 0.14, "Bader_charge_e": -0.54}, "emptiest_Cu_site_before_it_was_emptied": {"height_A": 2.71, "neighbours_A": {"Cu": [2.44, 2.44, 2.5, 2.51, 2.51, 2.52, 2.52, 2.54, 2.56, 2.56, 2.56, 2.89]}, "next_atom_beyond_those_A": 3.55, "Voronoi_volume_A3": 11.6}, "nearest_atom_to_that_site_now_A": 2.06, "Au_to_that_A": 2.44, "over_the_lowest_form_eV": {"r²SCAN": 0.7}}, {"form": "H", "Au": {"height_A": 1.44, "neighbours_A": {"Cu": [2.5, 2.5, 2.61, 2.61, 2.61, 2.62, 2.62, 2.65, 2.65, 2.65, 2.87, 3.04]}, "next_atom_beyond_those_A": 3.5, "Voronoi_volume_A3": 13.4, "from_the_nearest_Cu_site_A": 0.13, "Bader_charge_e": -0.52}, "emptiest_Cu_site_before_it_was_emptied": {"height_A": 2.71, "neighbours_A": {"Cu": [2.44, 2.44, 2.5, 2.51, 2.51, 2.52, 2.52, 2.54, 2.56, 2.56, 2.56, 2.89]}, "next_atom_beyond_those_A": 3.55, "Voronoi_volume_A3": 11.6}, "nearest_atom_to_that_site_now_A": 2.08, "Au_to_that_A": 4.72, "over_the_lowest_form_eV": {"r²SCAN": 0.83}}, {"form": "I", "Au": {"height_A": 2.55, "neighbours_A": {"Cu": [2.48, 2.54, 2.56, 2.57, 2.6, 2.64, 2.65, 2.67, 2.73, 2.75, 2.83]}, "next_atom_beyond_those_A": 3.27, "Voronoi_volume_A3": 13.9, "from_the_nearest_Cu_site_A": 0.23, "Bader_charge_e": -0.54}, "emptiest_Cu_site_before_it_was_emptied": {"height_A": 2.1, "neighbours_A": {"Cu": [2.41, 2.42, 2.51, 2.51, 2.53, 2.53, 2.55, 2.55, 2.55, 2.55, 2.83, 2.83]}, "next_atom_beyond_those_A": 3.56, "Voronoi_volume_A3": 11.8}, "nearest_atom_to_that_site_now_A": 2.17, "Au_to_that_A": 2.33, "over_the_lowest_form_eV": {"r²SCAN": 0.84}}], "lowest_form_over_the_lowest_state_of_Au_here_eV": {"r²SCAN": 0.65, "PBEsol": 0.69, "RPBE": 0.55}, "main_hops": [{"hop": 1, "between_forms": ["D", "F"], "atoms_that_move_A": [["Au", 1.6]], "Au_at_the_top": {"height_A": 0.53, "neighbours_A": {"Cu": [2.47, 2.51, 2.51, 2.64, 2.64, 2.68, 2.71, 2.9, 2.97]}, "next_atom_beyond_those_A": 3.18, "Voronoi_volume_A3": 15.7, "Bader_charge_e": -0.47}, "top_over_its_two_ends_eV": {"r²SCAN": [0.3, 0.07]}, "top_over_the_lowest_form_eV": {"r²SCAN": 0.7}}, {"hop": 2, "between_forms": ["one that isn't listed", "F"], "atoms_that_move_A": [["Cu", 2.7]], "Cu_at_the_top": {"height_A": 1.06, "neighbours_A": {"Cu": [2.31, 2.36, 2.48, 2.53, 2.57, 2.77], "Au": [2.51]}, "next_atom_beyond_those_A": 2.97, "Voronoi_volume_A3": 14.4, "Bader_charge_e": 0.08}, "top_over_the_lowest_form_eV": {"r²SCAN": 0.91}}, {"hop": 3, "between_forms": ["E", "H"], "atoms_that_move_A": [["Cu", 1.99]], "Cu_at_the_top": {"height_A": 1.76, "neighbours_A": {"Cu": [2.31, 2.4, 2.41, 2.46, 2.51, 2.66, 2.78, 2.81]}, "next_atom_beyond_those_A": 3.13, "Voronoi_volume_A3": 14.2, "Bader_charge_e": 0.04}, "top_over_its_two_ends_eV": {"r²SCAN": [0.48, 0.16]}, "top_over_the_lowest_form_eV": {"r²SCAN": 0.99}}, {"hop": 4, "between_forms": ["one that isn't listed", "one that isn't listed"], "atoms_that_move_A": [["Cu", 1.54], ["Cu", 1.48], ["Cu", 1.35], ["Au", 1.25]], "Au_at_the_top": {"height_A": 1.46, "neighbours_A": {"Cu": [2.51, 2.52, 2.55, 2.58, 2.66, 2.66, 2.67, 2.87, 3.02]}, "next_atom_beyond_those_A": 3.31, "Voronoi_volume_A3": 15.5, "Bader_charge_e": -0.48}, "top_over_the_lowest_form_eV": {"r²SCAN": 1.0}}, {"hop": 5, "between_forms": ["D", "one that isn't listed"], "atoms_that_move_A": [["Cu", 1.77], ["Cu", 1.46], ["Au", 1.32], ["Cu", 1.25]], "Au_at_the_top": {"height_A": 1.31, "neighbours_A": {"Cu": [2.54, 2.55, 2.57, 2.62, 2.62, 2.66, 2.68, 2.89, 2.9, 2.98]}, "next_atom_beyond_those_A": 3.3, "Voronoi_volume_A3": 15.4, "Bader_charge_e": -0.48}, "top_over_the_lowest_form_eV": {"r²SCAN": 1.03}}, {"hop": 6, "between_forms": ["G", "one that isn't listed"], "atoms_that_move_A": [["Cu", 2.22]], "Cu_at_the_top": {"height_A": 1.77, "neighbours_A": {"Cu": [2.33, 2.37, 2.4, 2.55, 2.79], "Au": [2.42]}, "next_atom_beyond_those_A": 2.97, "Voronoi_volume_A3": 14.7, "Bader_charge_e": 0.11}, "top_over_the_lowest_form_eV": {"r²SCAN": 1.03}}, {"hop": 7, "between_forms": ["G", "I"], "atoms_that_move_A": [["Au", 2.25]], "Au_at_the_top": {"height_A": 1.97, "neighbours_A": {"Cu": [2.51, 2.59, 2.6, 2.62, 2.71, 2.72, 2.76, 2.81, 2.98, 3.04]}, "next_atom_beyond_those_A": 3.23, "Voronoi_volume_A3": 16.1, "Bader_charge_e": -0.44}, "top_over_its_two_ends_eV": {"r²SCAN": [0.37, 0.23]}, "top_over_the_lowest_form_eV": {"r²SCAN": 1.07}}], "lowest_route_along_[001]": {"hops_in_a_repeat": 12, "repeat_A": {"[001]": 3.58, "[1-30]": 0.0}, "highest_hop": 3, "migration_barrier_eV": {"r²SCAN": 0.99, "PBEsol": 1.01, "RPBE": 0.81}}, "lowest_route_along_[1-30]": {"hops_in_a_repeat": 13, "repeat_A": {"[001]": 0.0, "[1-30]": 5.65}, "highest_hop": 7, "migration_barrier_eV": {"r²SCAN": 1.07, "PBEsol": 1.16, "RPBE": 0.92}}}, {"defect": "Au as an interstitial, or on a site beside an interstitial Cu atom", "searched": {"PET-MAD": {"starts": 131, "forms": 43, "paths": 538}, "r²SCAN": {"forms": 16, "paths": 11, "further_tops_looked_at": 12}}, "forms": [{"form": "A", "Au": {"height_A": 0.0, "neighbours_A": {"Cu": [2.67, 2.67, 2.67, 2.68, 2.68, 2.69, 2.87, 2.87, 2.88, 2.9, 2.91, 2.91, 2.91, 2.91]}, "next_atom_beyond_those_A": 3.53, "Voronoi_volume_A3": 15.0, "from_the_nearest_Cu_site_A": 0.06, "Bader_charge_e": -0.42}, "Cu_atom_farthest_off_a_site": {"height_A": 0.02, "neighbours_A": {"Cu": [2.3, 2.3, 2.31, 2.35, 2.35, 2.35, 2.35, 2.52, 2.53, 2.74, 2.8]}, "next_atom_beyond_those_A": 3.78, "Voronoi_volume_A3": 10.3, "from_the_nearest_Cu_site_A": 1.93}, "Au_to_that_A": 3.78, "host_atoms_well_off_their_sites": 1, "over_the_lowest_form_eV": {"r²SCAN": 0.0}}, {"form": "B", "Au": {"height_A": 0.0, "neighbours_A": {"Cu": [2.6, 2.64, 2.64, 2.65, 2.66, 2.66, 2.82, 2.82, 2.82, 2.83, 2.87, 2.87, 2.99, 2.99]}, "next_atom_beyond_those_A": 3.55, "Voronoi_volume_A3": 14.5, "from_the_nearest_Cu_site_A": 0.07, "Bader_charge_e": -0.45}, "Cu_atom_farthest_off_a_site": {"height_A": 0.0, "neighbours_A": {"Cu": [2.31, 2.31, 2.31, 2.33, 2.33, 2.33, 2.34, 2.46, 2.55, 2.78, 2.79]}, "next_atom_beyond_those_A": 3.74, "Voronoi_volume_A3": 10.2, "from_the_nearest_Cu_site_A": 1.95}, "Au_to_that_A": 4.17, "host_atoms_well_off_their_sites": 1, "over_the_lowest_form_eV": {"r²SCAN": 0.08}}, {"form": "C", "Au": {"height_A": 1.1, "neighbours_A": {"Cu": [2.46, 2.46, 2.48, 2.5, 2.55, 2.6, 2.65, 2.65, 2.7, 2.95, 2.99, 3.13]}, "next_atom_beyond_those_A": 3.47, "Voronoi_volume_A3": 13.3, "from_the_nearest_Cu_site_A": 0.37, "Bader_charge_e": -0.55}, "Cu_atom_farthest_off_a_site": {"height_A": 0.07, "neighbours_A": {"Cu": [2.29, 2.32, 2.32, 2.32, 2.34, 2.35, 2.49, 2.56, 2.75, 2.9], "Au": [2.48]}, "next_atom_beyond_those_A": 3.74, "Voronoi_volume_A3": 10.5, "from_the_nearest_Cu_site_A": 1.97}, "Au_to_that_A": 2.48, "host_atoms_well_off_their_sites": 1, "over_the_lowest_form_eV": {"r²SCAN": 0.7}}, {"form": "D", "Au": {"height_A": 0.48, "neighbours_A": {"Cu": [2.43, 2.45, 2.47, 2.55, 2.55, 2.58, 2.58, 2.64, 2.71, 2.71]}, "next_atom_beyond_those_A": 3.17, "Voronoi_volume_A3": 12.9, "from_the_nearest_Cu_site_A": 1.8, "Bader_charge_e": -0.57}, "host_atoms_well_off_their_sites": 2, "over_the_lowest_form_eV": {"r²SCAN": 1.17}}, {"form": "E", "Au": {"height_A": 1.06, "neighbours_A": {"Cu": [2.5, 2.51, 2.61, 2.62, 2.67, 2.7, 2.7, 2.75, 2.83, 3.04, 3.07]}, "next_atom_beyond_those_A": 3.21, "Voronoi_volume_A3": 14.6, "from_the_nearest_Cu_site_A": 0.86, "Bader_charge_e": -0.47}, "Cu_atom_farthest_off_a_site": {"height_A": 0.46, "neighbours_A": {"Cu": [2.28, 2.37, 2.38, 2.47, 2.47, 2.48, 2.51, 2.53, 2.61]}, "next_atom_beyond_those_A": 3.02, "Voronoi_volume_A3": 11.8, "from_the_nearest_Cu_site_A": 1.76}, "Au_to_that_A": 3.04, "host_atoms_well_off_their_sites": 5, "over_the_lowest_form_eV": {"r²SCAN": 1.24}}], "lowest_form_over_the_lowest_state_of_Au_here_eV": {"r²SCAN": 0.28, "PBEsol": 0.28, "RPBE": 0.26}, "main_hops": [{"hop": 1, "between_forms": ["C", "one that isn't listed"], "atoms_that_move_A": [["Cu", 2.02], ["Cu", 1.78], ["Au", 1.35]], "Au_at_the_top": {"height_A": 1.18, "neighbours_A": {"Cu": [2.43, 2.5, 2.52, 2.55, 2.58, 2.68, 2.71, 2.74, 2.89, 2.94, 3.03]}, "next_atom_beyond_those_A": 3.24, "Voronoi_volume_A3": 14.2, "Bader_charge_e": -0.49}, "top_over_the_lowest_form_eV": {"r²SCAN": 1.12}}, {"hop": 2, "between_forms": ["C", "D"], "atoms_that_move_A": [["Au", 1.63], ["Cu", 1.5], ["Cu", 0.91]], "Au_at_the_top": {"height_A": 0.48, "neighbours_A": {"Cu": [2.43, 2.45, 2.47, 2.55, 2.55, 2.58, 2.58, 2.64, 2.71, 2.71]}, "next_atom_beyond_those_A": 3.17, "Voronoi_volume_A3": 12.9, "Bader_charge_e": -0.57}, "top": "Its higher end, as no barrier was found between the two.", "top_over_its_two_ends_eV": {"r²SCAN": [0.47, 0.0]}, "top_over_the_lowest_form_eV": {"r²SCAN": 1.17}}, {"hop": 3, "between_forms": ["one that isn't listed", "one that isn't listed"], "atoms_that_move_A": [["Cu", 1.35], ["Au", 1.17], ["Cu", 1.15], ["Cu", 1.13]], "Au_at_the_top": {"height_A": 0.98, "neighbours_A": {"Cu": [2.52, 2.54, 2.59, 2.61, 2.62, 2.73, 2.74, 2.76, 2.83, 2.89, 2.95, 3.03]}, "next_atom_beyond_those_A": 3.29, "Voronoi_volume_A3": 14.4, "Bader_charge_e": -0.48}, "top_over_the_lowest_form_eV": {"r²SCAN": 1.31}}, {"hop": 4, "between_forms": ["one that isn't listed", "E"], "atoms_that_move_A": [["Cu", 1.17], ["Cu", 1.02], ["Cu", 1.01]], "Cu_at_the_top": {"height_A": 1.83, "neighbours_A": {"Cu": [2.36, 2.38, 2.42, 2.49, 2.52, 2.52, 2.57, 2.58], "Au": [2.75]}, "next_atom_beyond_those_A": 3.13, "Voronoi_volume_A3": 12.8, "Bader_charge_e": 0.05}, "top_over_the_lowest_form_eV": {"r²SCAN": 1.31}}, {"hop": 5, "between_forms": ["E", "C"], "atoms_that_move_A": [["Cu", 2.17], ["Cu", 2.07], ["Au", 1.73], ["Cu", 1.45], ["Cu", 1.44]], "Au_at_the_top": {"height_A": 0.99, "neighbours_A": {"Cu": [2.52, 2.54, 2.59, 2.6, 2.61, 2.73, 2.73, 2.77, 2.84, 2.87, 2.97, 3.03]}, "next_atom_beyond_those_A": 3.28, "Voronoi_volume_A3": 14.3, "Bader_charge_e": -0.48}, "top_over_its_two_ends_eV": {"r²SCAN": [0.07, 0.61]}, "top_over_the_lowest_form_eV": {"r²SCAN": 1.31}}, {"hop": 6, "between_forms": ["one that isn't listed", "C"], "atoms_that_move_A": [["Cu", 3.19], ["Cu", 2.1]], "Cu_at_the_top": {"height_A": 0.48, "neighbours_A": {"Cu": [2.29, 2.36, 2.36, 2.39, 2.46, 2.55, 2.57, 2.63], "Au": [2.45]}, "next_atom_beyond_those_A": 2.97, "Voronoi_volume_A3": 12.0, "Bader_charge_e": 0.02}, "top_over_the_lowest_form_eV": {"r²SCAN": 1.32}}], "lowest_route_along_[001]": {"highest_hop": 2, "migration_barrier_eV": {"r²SCAN": 1.17, "PBEsol": 1.2, "RPBE": 0.94}}, "lowest_route_along_[1-30]": {"highest_hop": 6, "migration_barrier_eV": {"r²SCAN": 1.32, "PBEsol": 1.35, "RPBE": 1.1}}}], "result": {"in the perfect crystal": {"carried_in_r²SCAN_by": "Au in place of Cu, with one Cu vacancy", "activation_energy_eV": {"r²SCAN": 1.8, "PBEsol": 1.93, "RPBE": 1.57}}, "along [001]": {"carried_in_r²SCAN_by": "Au as an interstitial, or on a site beside an interstitial Cu atom", "activation_energy_eV": {"r²SCAN": 1.45, "PBEsol": 1.48, "RPBE": 1.2}}, "along [1-30]": {"carried_in_r²SCAN_by": "Au as an interstitial, or on a site beside an interstitial Cu atom", "activation_energy_eV": {"r²SCAN": 1.61, "PBEsol": 1.64, "RPBE": 1.36}}, "segregation_energy_eV_negative_if_bound": {"r²SCAN": -0.68, "PBEsol": -0.68, "RPBE": -0.52}, "easiest_top_over_the_lowest_state_in_the_perfect_crystal_eV": {"r²SCAN": 0.77, "PBEsol": 0.8, "RPBE": 0.68}, "easiest_direction_less_the_perfect_crystal_eV": {"r²SCAN": -0.34, "PBEsol": -0.45, "RPBE": -0.36}, "agreement": "The methods agree on the sign. In r²SCAN, PBEsol and RPBE the activation energy is lower along the boundary. They span 0.11 eV, or 24% of the largest.", "with_the_segregation_energy_counted": {"about": "That difference plus the segregation energy is the change in the activation energy of the flux of Au, while it's dilute and in equilibrium with the perfect crystal. A strongly bound one soon fills its sites, and then gains less.", "easiest_direction_less_the_perfect_crystal_eV": {"r²SCAN": -1.02, "PBEsol": -1.13, "RPBE": -0.88}, "agreement": "The methods agree on the sign. In r²SCAN, PBEsol and RPBE that flux has a lower activation energy along the boundary. They span 0.25 eV, or 22% of the largest."}, "log10_rates": {"about": "The common logarithm of (kT/h) exp(−E/kT), per second, with that activation energy as E. The prefactor is assumed, and entropies and correlation are left out, so it may be off by a few powers of ten.", "at_100_C": {"easiest direction": {"r²SCAN": -6.7, "PBEsol": -7.1, "RPBE": -3.3, "spread": 3.8}, "perfect crystal": {"r²SCAN": -11.4, "PBEsol": -13.2, "RPBE": -8.3, "spread": 4.9}}, "at_400_C": {"easiest direction": {"r²SCAN": 2.3, "PBEsol": 2.1, "RPBE": 4.2, "spread": 2.1}, "perfect crystal": {"r²SCAN": -0.3, "PBEsol": -1.3, "RPBE": 1.4, "spread": 2.7}}}}, "structures": {"of": "Au as an interstitial, or on a site beside an interstitial Cu atom, at the boundary, relaxed in r²SCAN", "cell_A": [[7.1513, 5.6536, 0.0], [-7.1513, 5.6536, 0.0], [0.0, 0.0, 23.2678]], "boundary_at_z_A": 11.63, "symbols": "Cu Cu Cu Cu Cu Cu Cu Cu Cu Cu Cu Cu Cu Cu Cu Cu Cu Cu Cu Cu Cu Cu Cu Cu Cu Cu Cu Cu Cu Cu Cu Cu Cu Cu Cu Cu Cu Cu Cu Cu Cu Cu Cu Cu Cu Cu Cu Cu Cu Cu Cu Cu Cu Cu Cu Cu Cu Cu Cu Cu Cu Cu Cu Cu Cu Cu Cu Cu Cu Cu Cu Cu Cu Cu Cu Cu Cu Cu Cu Cu Cu Cu Cu Cu Cu Cu Cu Cu Cu Cu Cu Cu Cu Cu Cu Cu Cu Cu Cu Cu Cu Cu Cu Cu Cu Cu Cu Cu Cu Cu Cu Cu Cu Cu Cu Cu Cu Cu Cu Cu Cu Cu Cu Cu Cu Cu Cu Cu Cu Cu Cu Cu Cu Cu Cu Cu Cu Cu Cu Cu Cu Cu Cu Cu Cu Cu Cu Cu Cu Cu Cu Cu Cu Cu Cu Cu Cu Cu Cu Cu Au", "lowest_form_A": [[-0.89, 10.37, 0.0], [-2.68, 6.55, 0.0], [-2.68, 8.78, 1.15], [-0.89, 7.06, 1.56], [-0.89, 7.06, 21.7], [-2.68, 8.78, 22.12], [2.68, 4.71, 0.0], [0.89, 0.9, 0.0], [0.89, 3.13, 1.15], [2.68, 1.4, 1.56], [2.68, 1.4, 21.7], [0.89, 3.13, 22.12], [2.68, 10.37, 0.0], [0.89, 6.55, 0.0], [0.89, 8.78, 1.15], [2.68, 7.06, 1.56], [2.68, 7.06, 21.7], [0.89, 8.78, 22.12], [6.26, 10.37, 0.0], [4.47, 6.55, 0.0], [4.47, 8.78, 1.15], [6.26, 7.06, 1.56], [6.26, 7.06, 21.7], [4.47, 8.78, 22.12], [-2.68, 11.01, 2.09], [-0.89, 9.35, 2.7], [-2.68, 7.6, 3.28], [-0.89, 5.93, 3.82], [-2.68, 9.89, 4.37], [-0.88, 8.18, 4.96], [-2.67, 6.49, 5.52], [-0.9, 10.45, 6.06], [-2.68, 8.75, 6.61], [-0.86, 7.05, 7.23], [-2.69, 11.0, 7.75], [-0.9, 9.33, 8.3], [-2.7, 7.58, 8.81], [-0.89, 5.9, 9.51], [-2.67, 9.9, 10.0], [-1.08, 8.1, 10.45], [-2.73, 6.49, 11.62], [-0.88, 10.32, 11.63], [-1.1, 8.12, 12.81], [-2.68, 9.92, 13.26], [-0.89, 5.91, 13.74], [-2.7, 7.59, 14.46], [-0.9, 9.34, 14.96], [-2.69, 11.01, 15.51], [-0.86, 7.06, 16.03], [-2.68, 8.76, 16.65], [-0.9, 10.46, 17.21], [-2.67, 6.49, 17.74], [-0.88, 8.19, 18.31], [-2.68, 9.9, 18.9], [-0.89, 5.93, 19.45], [-2.68, 7.61, 19.98], [-0.89, 9.35, 20.57], [-2.68, 11.01, 21.18], [0.89, 5.36, 2.09], [2.68, 3.7, 2.69], [0.89, 1.95, 3.27], [2.69, 0.27, 3.81], [0.9, 4.23, 4.37], [2.68, 2.54, 4.94], [0.9, 0.84, 5.48], [2.67, 4.8, 6.07], [0.9, 3.09, 6.64], [2.67, 1.39, 7.19], [0.9, 5.36, 7.8], [2.67, 3.66, 8.31], [0.9, 1.93, 8.92], [2.72, 0.28, 9.49], [0.9, 4.17, 10.07], [2.77, 2.51, 10.46], [0.9, -1.27, 13.4], [2.76, 4.68, 11.63], [2.78, 2.52, 12.8], [0.9, 4.19, 13.18], [2.73, 0.3, 13.78], [0.9, 1.94, 14.34], [2.67, 3.68, 14.95], [0.9, 5.37, 15.45], [2.67, 1.4, 16.08], [0.9, 3.1, 16.63], [2.67, 4.8, 17.19], [0.9, 0.85, 17.78], [2.68, 2.54, 18.32], [0.9, 4.24, 18.9], [2.69, 0.28, 19.46], [0.9, 1.96, 20.0], [2.68, 3.7, 20.58], [0.89, 5.36, 21.18], [0.89, 11.01, 2.09], [2.68, 9.35, 2.7], [0.89, 7.6, 3.28], [2.68, 5.92, 3.81], [0.9, 9.88, 4.38], [2.68, 8.18, 4.96], [0.9, 6.48, 5.52], [2.69, 10.45, 6.06], [0.9, 8.74, 6.66], [2.66, 7.05, 7.23], [0.9, 11.04, 7.71], [2.7, 9.33, 8.3], [0.9, 7.61, 9.01], [2.69, 5.9, 9.51], [0.9, 10.0, 9.88], [2.88, 8.1, 10.45], [0.9, 6.23, 11.57], [2.67, 10.32, 11.63], [2.9, 8.12, 12.82], [0.9, 8.52, 11.66], [2.68, 5.91, 13.74], [0.9, 7.63, 14.24], [2.7, 9.34, 14.96], [0.9, 11.05, 15.56], [2.66, 7.06, 16.03], [0.9, 8.75, 16.61], [2.69, 10.46, 17.21], [0.9, 6.49, 17.74], [2.68, 8.19, 18.31], [0.9, 9.89, 18.89], [2.68, 5.93, 19.45], [0.9, 7.61, 19.98], [2.68, 9.35, 20.57], [0.9, 11.01, 21.17], [4.47, 11.01, 2.09], [6.26, 9.35, 2.69], [4.47, 7.6, 3.28], [6.25, 5.93, 3.81], [4.47, 9.89, 4.37], [6.26, 8.19, 4.94], [4.46, 6.49, 5.52], [6.27, 10.45, 6.07], [4.47, 8.75, 6.61], [6.28, 7.05, 7.18], [4.48, 11.0, 7.75], [6.27, 9.32, 8.31], [4.49, 7.58, 8.81], [6.22, 5.94, 9.49], [4.47, 9.91, 10.0], [6.17, 8.16, 10.46], [4.53, 6.49, 11.63], [6.19, 10.34, 11.63], [6.17, 8.17, 12.8], [4.47, 9.92, 13.26], [6.22, 5.95, 13.78], [4.5, 7.6, 14.46], [6.28, 9.33, 14.95], [4.49, 11.01, 15.51], [6.28, 7.06, 16.08], [4.48, 8.76, 16.65], [6.27, 10.46, 17.2], [4.46, 6.49, 17.75], [6.26, 8.2, 18.32], [4.47, 9.9, 18.9], [6.25, 5.93, 19.46], [4.47, 7.61, 19.99], [6.26, 9.35, 20.58], [4.47, 11.01, 21.18], [0.9, 1.0, 11.63]], "top_of_the_easiest_route_A": [[-0.89, 10.37, 0.0], [-2.68, 6.55, 0.0], [-2.68, 8.78, 1.15], [-0.89, 7.06, 1.56], [-0.89, 7.06, 21.7], [-2.68, 8.78, 22.12], [2.68, 4.71, 0.0], [0.89, 0.9, 0.0], [0.89, 3.13, 1.15], [2.68, 1.4, 1.56], [2.68, 1.4, 21.7], [0.89, 3.13, 22.12], [2.68, 10.37, 0.0], [0.89, 6.55, 0.0], [0.89, 8.78, 1.15], [2.68, 7.06, 1.56], [2.68, 7.06, 21.7], [0.89, 8.78, 22.12], [6.26, 10.37, 0.0], [4.47, 6.55, 0.0], [4.47, 8.78, 1.15], [6.26, 7.06, 1.56], [6.26, 7.06, 21.7], [4.47, 8.78, 22.12], [-2.69, 11.02, 2.08], [-0.9, 9.38, 2.68], [-2.68, 7.63, 3.28], [-0.89, 5.96, 3.82], [-2.69, 9.94, 4.36], [-0.9, 8.25, 4.93], [-2.67, 6.55, 5.52], [-0.91, 10.51, 6.07], [-2.69, 8.85, 6.59], [-0.88, 7.14, 7.18], [-2.74, 11.09, 7.75], [-0.93, 9.44, 8.39], [-2.7, 7.7, 8.71], [-0.8, 6.13, 9.61], [-2.78, 10.15, 10.01], [-2.76, 6.4, 11.93], [-0.84, 10.37, 11.61], [-0.92, 8.01, 12.92], [-2.63, 9.76, 13.24], [-0.95, 5.78, 13.87], [-2.7, 7.49, 14.43], [-0.9, 9.24, 15.02], [-2.66, 10.91, 15.54], [-0.91, 6.96, 16.1], [-2.69, 8.67, 16.68], [-0.89, 10.38, 17.24], [-2.69, 6.42, 17.78], [-0.9, 8.13, 18.34], [-2.68, 9.84, 18.92], [-0.89, 5.89, 19.46], [-2.68, 7.57, 20.0], [-0.9, 9.33, 20.58], [-2.68, 11.0, 21.19], [0.89, 5.37, 2.09], [2.68, 3.72, 2.68], [0.89, 1.98, 3.26], [2.69, 0.3, 3.81], [0.89, 4.27, 4.37], [2.67, 2.58, 4.94], [0.89, 0.89, 5.47], [2.65, 4.85, 6.07], [0.89, 3.16, 6.66], [2.65, 1.48, 7.18], [0.89, 5.45, 7.82], [2.63, 3.77, 8.35], [0.89, 1.96, 9.01], [2.81, 0.42, 9.49], [0.89, 4.25, 10.13], [2.84, 2.56, 10.5], [0.89, 1.03, 11.62], [2.71, 4.67, 11.7], [2.7, 2.41, 12.82], [0.89, 4.02, 13.29], [2.67, 0.17, 13.8], [0.89, 1.81, 14.39], [2.69, 3.56, 14.99], [0.89, 5.25, 15.52], [2.67, 1.3, 16.09], [0.89, 3.01, 16.65], [2.68, 4.72, 17.22], [0.89, 0.77, 17.78], [2.68, 2.48, 18.34], [0.89, 4.19, 18.9], [2.68, 0.24, 19.48], [0.89, 1.92, 20.0], [2.68, 3.67, 20.58], [0.89, 5.34, 21.18], [0.89, 11.02, 2.09], [2.68, 9.37, 2.68], [0.89, 7.64, 3.28], [2.68, 5.96, 3.82], [0.89, 9.94, 4.36], [2.68, 8.25, 4.93], [0.89, 6.54, 5.52], [2.7, 10.51, 6.07], [0.89, 8.86, 6.6], [2.66, 7.14, 7.18], [0.89, 11.12, 7.67], [2.71, 9.44, 8.39], [0.89, 7.77, 8.75], [2.57, 6.13, 9.61], [0.89, 10.42, 9.88], [3.42, 8.19, 10.7], [0.89, 6.14, 12.22], [2.62, 10.37, 11.61], [2.7, 8.01, 12.92], [0.89, 9.82, 13.34], [2.73, 5.78, 13.87], [0.89, 7.49, 14.47], [2.68, 9.24, 15.02], [0.89, 10.92, 15.55], [2.69, 6.96, 16.1], [0.89, 8.68, 16.68], [2.68, 10.38, 17.24], [0.89, 6.42, 17.77], [2.68, 8.13, 18.34], [0.89, 9.84, 18.92], [2.68, 5.89, 19.46], [0.89, 7.57, 20.0], [2.68, 9.33, 20.58], [0.89, 11.0, 21.19], [4.47, 11.02, 2.08], [6.26, 9.37, 2.68], [4.47, 7.63, 3.28], [6.25, 5.96, 3.81], [4.48, 9.94, 4.36], [6.26, 8.24, 4.94], [4.46, 6.55, 5.52], [6.28, 10.51, 6.07], [4.48, 8.85, 6.59], [6.28, 7.13, 7.18], [4.52, 11.09, 7.75], [6.3, 9.42, 8.35], [4.48, 7.7, 8.71], [6.13, 6.07, 9.49], [4.56, 10.14, 10.01], [6.09, 8.21, 10.5], [4.54, 6.4, 11.93], [6.22, 10.32, 11.7], [6.23, 8.06, 12.82], [4.41, 9.76, 13.24], [6.26, 5.83, 13.8], [4.48, 7.49, 14.44], [6.24, 9.21, 14.99], [4.45, 10.91, 15.54], [6.26, 6.96, 16.09], [4.47, 8.67, 16.68], [6.26, 10.38, 17.22], [4.47, 6.42, 17.78], [6.26, 8.13, 18.34], [4.47, 9.84, 18.92], [6.26, 5.89, 19.48], [4.47, 7.57, 20.0], [6.26, 9.33, 20.58], [4.47, 11.0, 21.19], [-1.64, 8.19, 10.7], [0.89, 8.33, 11.15]]}, "run_times": ["search for forms and paths on the learned potential PET-MAD, 24 runs (107 to 161 atoms): 2 to 2,934 s each on 8 vCPUs (AMD EPYC, AMD EPYC 9755, Intel Xeon).", "search for forms and paths on the learned potential PET-MAD, 3 runs (159 to 161 atoms): 39 to 4,796 s each on 16 vCPUs (AMD EPYC, AMD EPYC 9755).", "r²SCAN relaxations of forms, paths and saddles in the DFT code, 32 runs (160 to 161 atoms): 106 to 1,454 s each on 16 vCPUs (AMD EPYC, Intel Xeon).", "r²SCAN single point, with a search for lower electronic states, in the DFT code, 25 runs (107 to 161 atoms): 34 to 71 s each on one H200.", "PBEsol stresses of the perfect crystal, for its lattice, in the DFT code (1 atoms): 4 s on 16 vCPUs (AMD EPYC).", "PBEsol single point, with a search for lower electronic states, in the DFT code, 9 runs (159 to 161 atoms): 22 to 31 s each on one H200.", "RPBE stresses of the perfect crystal, for its lattice, in the DFT code (1 atoms): 5 s on 16 vCPUs (AMD EPYC).", "RPBE single point, with a search for lower electronic states, in the DFT code, 9 runs (159 to 161 atoms): 23 to 27 s each on one H200.", "r²SCAN relaxations of forms, paths and saddles in the DFT code, 57 runs (107 to 159 atoms): 161 to 1,363 s each on 8 vCPUs (AMD EPYC, Intel Xeon).", "r²SCAN relaxations of forms, paths and saddles in the DFT code, 6 runs (159 atoms): 10 to 21 s each on one H100.", "force constants on the learned potential PET-MAD, from which DFT's optimiser starts, 4 runs (159 atoms): 60 to 99 s each on 8 vCPUs (AMD EPYC 9755).", "r²SCAN single point, with a search for lower electronic states, in the DFT code, 4 runs (159 atoms): 54 to 66 s each on one H100.", "r²SCAN single point, with a search for lower electronic states, in the DFT code, 6 runs (108 to 160 atoms): 371 to 1,383 s each on 16 vCPUs (AMD EPYC).", "PBEsol single point, with a search for lower electronic states, in the DFT code, 2 runs (159 atoms): 29 to 38 s each on one H100.", "RPBE single point, with a search for lower electronic states, in the DFT code, 2 runs (159 atoms): 28 to 35 s each on one H100.", "PBEsol single point, with a search for lower electronic states, in the DFT code (160 atoms): 453 s on 16 vCPUs (AMD EPYC).", "RPBE single point, with a search for lower electronic states, in the DFT code (160 atoms): 482 s on 16 vCPUs (AMD EPYC).", "PBEsol single point, with a search for lower electronic states, in the DFT code, 5 runs (107 to 108 atoms): 311 to 599 s each on 8 vCPUs (AMD EPYC, Intel Xeon).", "RPBE single point, with a search for lower electronic states, in the DFT code, 5 runs (107 to 108 atoms): 339 to 567 s each on 8 vCPUs (AMD EPYC)."]}